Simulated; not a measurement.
{"formula": "Fr2(NH3)H2", "space_group": "Cm", "property": "effective masses", "method": {"name": "r²SCAN without spin–orbit coupling or phonons, as the bare bands' conductivity masses, averaged over each edge's carriers at 300 K", "program": "The DFT code and BoltzTraP2 26.3.1", "known_error": "In our tests against HSE06 with spin–orbit coupling, r²SCAN's mean masses were 8% off for the electrons of 12 semiconductors and 13% off for the holes of nine, which were mostly too light."}, "notes": ["A carrier's mass is the harmonic mean over directions.", "The distance to the next band is the least at one k-point, among the states within 0.1 eV of the edge.", "Spin–orbit coupling on its heavy atoms can change the masses markedly.", "Coordinates of k are in the reciprocal axes of the conventional cell.", "The remaining notes are on the crystal's structure and ground state.", "Nearly all the compounds of Fr from which the hull is built are copies of like elements' compounds, so a missing competing phase is likelier than usual.", "The gap in r²SCAN is typically 20 to 30% too narrow, by our tests."], "caution": "Some of these results are doubtful; see the notes after them.", "structure": {"cell": {"a": 10.75, "b": 4.58, "c": 7.195, "beta": 96.51}, "sites": [["Fr", "2a", 0, 0, 0], ["Fr", "2a", 0.2978, 0, 0.4044], ["N", "2a", 0.5608, 0, 0.6943], ["H", "2a", 0.0119, 0, 0.449], ["H", "2a", 0.6382, 0, 0.7911], ["H", "2a", 0.7187, 0, 0.081], ["H", "4b", 0.0611, 0.3185, 0.6098]], "relaxed_in": "r²SCAN", "starting_structure": "a guess, made by putting other elements into another crystal's structure, with its cell estimated from like compounds, by learned potentials and a fit to DFT's volumes"}, "values": {"electron_mass_mₑ": 0.99, "electron_masses_by_direction_mₑ": {"along b": 0.72, "at 2° from the normal to the ab plane": 0.98, "at 2° from a": 1.6}, "electron_density_of_states_mass_mₑ": 2.3, "effective_density_of_conduction_states_at_300_K_per_cm3": 8.6e+19, "conduction_bottom_at": "near k = (0.68, 0, 0.41)", "distance_to_the_next_conduction_band_eV": 0.37, "hole_mass_mₑ": 1.2, "hole_masses_by_direction_mₑ": {"at 6° from [101]": 0.67, "at 24° from c": 1.8, "along b": 2.7}, "hole_density_of_states_mass_mₑ": 1.4, "effective_density_of_valence_states_at_300_K_per_cm3": 4e+19, "valence_top_at": "zone-boundary point k = (1, 0, −0.5)", "distance_to_the_next_valence_band_eV": 0.31}, "ground_state": {"method": "r²SCAN", "program": "dft", "energy_above_hull_meV_per_atom": 15, "magnetic_order": "none"}, "notes_on_the_results": {"notes": ["HSE06 puts the conduction bottom at zone-boundary point k = (1, 0, −0.5), so the electrons' masses may differ from these."]}, "run_times": {"this_property": ["r²SCAN single point with band energies, 2 runs (8 atoms, 64 k-points): 13 s (bands at 1 k-point) and 34 s (bands at 86 k-points) on 4 vCPUs (Intel Xeon).", "r²SCAN single point with band energies, 4 runs (8 atoms, 64 k-points): from 19 s (bands at 293 k-points) to 25 s (bands at 320 k-points) on 16 vCPUs (Intel Xeon), summing to 86 s.", "BoltzTraP2, band interpolation and Boltzmann transport (8 atoms, 4 bands, 600 irreducible k-points): 6 s on 4 vCPUs (AMD EPYC).", "Together these used 26 vCPU-minutes."]}}